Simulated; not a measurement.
{"material": "Pnma YScO₃(110) on P6₃mc BeO(0001)A", "family": "junctions of semiconductors and insulators", "design": {"substrate": "BeO", "film": "YScO3", "fit": 1}, "method": "One abrupt interface between two stoichiometric slabs in vacuum, at 0 K, with the film strained to the substrate. Indices are on the axes of each space group's standard setting. Each crystal was relaxed beforehand in r²SCAN+rVV10 in VASP. The learned potential PET-MAD ranked its faces and endings, and with D3 chose the arrangement, and but for magnetic metals and some other magnets set the film's thinning and inner displacements and each slab's far face, which DFT holds as they are. r²SCAN+rVV10 in our DFT code (PAW, 480 eV, dipole correction) relaxed up to 6 Å on each side of the interface, and the same atoms of each slab alone, for up to three pairs of endings. The values are those of the pair with the highest work of separation less the cost of its two cuts, which is the potential's less what the bare slabs gain in DFT. Band edges are those of the unstrained bulk crystals in HSE06, plus any spin–orbit shift from r²SCAN in VASP, lined up by the atoms' potentials in each slab's middle, and followed to the interface along any field there.", "check_against_measurements": {"summary": "The valence offsets were compared with published measurements on 103 pairs, whatever face was measured, and the conduction offsets on 40, many of them derived from measured gaps. They were 0.91 and 0.93 eV off (root mean square). Half of the valence offsets were within 0.38 eV, but 19 missed by over 1 eV, and the worst by 3.9 eV. Sorted afterwards, those with a face that is said to be made neutral by a partly filled plane, or with a warning of a field, did no better than predicting no change, and those with a gap of over 6 eV were about 1.2 eV off. The work and the dipole are unchecked. About a fifth of the library was added after this comparison: most of its magnets, ordered alloys and semimetals, every crystal of over 24 atoms, and those with Pr, Nd or a noble gas.", "properties": {"valence offset": {"bar": "missed, with a mean error in a change of 0.92 eV, against a bar of 0.35 and 1.76 for predicting no change", "least_change_taken_as_resolved": "0.95 eV"}, "conduction offset": {"bar": "missed, with a mean error in a change of 0.70 eV, against a bar of 0.35 and 1.42 for predicting no change", "least_change_taken_as_resolved": "0.95 eV"}}}, "warnings": ["Nothing tests how far the two crystals would react in time, or whether this interface could be grown. Other faces, endings or oxygen contents can give very different values."], "caution": "Some of these results are doubtful; see the notes after them.", "substrate": {"formula": "BeO", "space_group": "P6_3mc", "lattice_lengths_A": [2.689, 2.689, 4.366], "face": "(0001)A", "cells_in_the_ending": 4, "outer_planes_before_relaxing": "Be₃, O₄ at 0.5 Å, Be₄ at 2.2 Å, O₄ at 2.7 Å", "on_the_relaxed_bare_face": "each element's outermost atom lies at a depth of 0.0 Å for Be and 0.2 Å for O", "hse06_gap_eV": 9.59, "r2scan_rvv10_gap_without_spin_orbit_coupling_eV": 8.51, "spin_orbit_coupling_included": false, "bare_ionisation_energy_eV": 7.41, "bare_electron_affinity_eV": -2.18}, "film": {"formula": "YScO3", "space_group": "Pnma", "lattice_lengths_A": [5.715, 7.888, 5.417], "face": "(110)", "cells_in_the_ending": 1, "outer_planes_before_relaxing": "Y, O₂ at 0.5 Å, O at 0.9 Å, Sc₂ at 1.5 Å (the cut goes through a plane of YO₃, and leaves it partly filled, with O₂)", "on_the_relaxed_bare_face": "each element's outermost atom lies at a depth of 0.0 Å for Y, 0.1 Å for O and 1.1 Å for Sc", "note": "The lattice lengths are the unstrained crystal's, and the bare levels the strained film's.", "hse06_gap_eV": 6.3, "r2scan_rvv10_gap_without_spin_orbit_coupling_eV": 5.03, "spin_orbit_coupling_included": true, "bare_ionisation_energy_eV": 5.83, "bare_electron_affinity_eV": -0.48}, "fit": "1 cell of YScO₃(110) on 8 of BeO(0001)A, with [001] along [11-20], in 50.1 Å² and 224 atoms; the film is strained by −0.7% and −4.4% in the plane and +1.8% along its normal", "values": {"valence_offset_eV": 0.53, "conduction_offset_eV": -2.77, "work_of_separation_J_per_m2": 2.06, "shortest_distance_across_A": 1.62, "interface_dipole_eV": -1.06, "alignment": "straddling (type I), with the lower conduction edge in YScO₃ and the higher valence edge in YScO₃"}, "standard_errors": {"valence_offset_eV": 0.22, "conduction_offset_eV": 0.22, "interface_dipole_eV": 0.22}, "definitions": {"valence_offset_eV": "The film's valence edge less the substrate's.", "conduction_offset_eV": "The film's conduction edge less the substrate's.", "work_of_separation_J_per_m2": "The energy to part the interface into two relaxed slabs, with the film still strained.", "shortest_distance_across_A": "The shortest distance between an atom of the substrate and one of the film.", "interface_dipole_eV": "How far joining raises the film's levels against the substrate's, from where a common vacuum level puts them.", "standard_errors": "Rough allowances for tied endings, a field in a slab, charge in r²SCAN's bands or a semimetal's gap on the k-mesh. They aren't statistical, and leave out the method's own error."}, "search": ["the learned potential PET-MAD, with D3's dispersion, relaxed 64 placings of 4 pairs of endings, and has a work of separation of 2.23 J/m² for this one", "BeO(0001)A is made neutral by a partly filled outer plane, and ends, before relaxing and in 4 cells of its face, in Be₃, O₄ at 0.5 Å, Be₄ at 2.2 Å, O₄ at 2.7 Å", "YScO₃ ends, before relaxing and in one cell of its face, in Y, O₂ at 0.5 Å, O at 0.9 Å, Sc₂ at 1.5 Å (the cut goes through a plane of YO₃, and leaves it partly filled, with O₂)"], "other_endings": ["in the same DFT with BeO ending in O, Be₄ at 1.7 Å, O₄ at 2.2 Å and YScO₃ ending in O₂, YO at 0.7 Å, Sc₂ at 1.4 Å, YO at 2.1 Å (the cut goes through a plane of YO₃, and leaves it partly filled, with O₂), which ranks 0.10 J/m² behind: valence offset +1.82 eV, conduction offset −1.47 eV, dipole −0.49 eV and work of separation 2.58 J/m², with a bare ionisation energy of 9.86 eV for BeO, a bare ionisation energy of 7.56 eV for YScO₃ and O–Be nearest across (its joined cell's furthest atom, of O, moved 1.92 Å; less sure, for a field in a slab, states deep in a bare slab's gap, a rearranged joined cell and a rearranged bare slab)", "in the same DFT with BeO ending in O, Be₄ at 1.7 Å, O₄ at 2.2 Å, which ranks 0.23 J/m² behind: valence offset +2.04 eV, conduction offset −1.25 eV, dipole −1.99 eV and work of separation 2.31 J/m², with a bare ionisation energy of 9.86 eV for BeO and O–Be nearest across (its joined cell's furthest atom, of O, moved 1.58 Å; less sure, for a field in a slab, states deep in a bare slab's gap, a rearranged joined cell and a rearranged bare slab)"], "bonding": "shortest distance across 1.62 Å (O–Be, the film's atom first); contacts within 1.17 times their covalent radii and 0.7 Å of both atoms' shortest: O–Be 6.0 per nm² at 1.62–1.69 Å, Y–O 6.0 per nm² at 2.27–2.28 Å", "structure": {"cell_A": [[5.377, 0.0, 0.0], [0.0, 9.314, 0.0], [0.0, 0.0, 51.84]], "symbols": "Be O O O O Be Be Be Be O O O O Be Be Be Be O O O O Be Be Be Be O O O O Be Be Be Be O O O O Be Be Be Be O O O O Be Be Be Be O O O O Be Be Be Be O O O O Be Be Be Be O O O O Be Be Be Be O O O O Be Be Be Be O O O O Be Be Be Be O O O O Be Be Be Be O O O O Be Be Be Be O O O O Be Be Be Be O O O O Be Be Be Be O O O O Be Be Be Be O O O O Be Be Be Be O O O O Be Be Be Y O O O Sc Sc O Y O O O O Y O Sc Sc O Y O O O O Y O Sc Sc O Y O O O O Y O Sc Sc O Y O O O O Y O Sc Sc O Y O O O O Y O Sc Sc O Y O O O O Y O Sc Sc O Y O O O O Y O Sc Sc O O O Y", "substrate_atoms": 144, "positions_from_the_learned_potential_A": [[4.03, 2.33, 6.67], [4.03, 0.87, 7.23], [2.77, 3.06, 7.23], [1.34, 0.78, 7.39], [5.3, 3.06, 7.23], [1.34, 3.88, 7.62], [2.6, 1.5, 7.88], [4.03, 3.99, 7.88], [0.09, 1.5, 7.88], [1.34, 3.88, 9.37], [2.69, 1.55, 9.5], [4.03, 3.88, 9.49], [5.38, 1.55, 9.5], [4.03, 0.77, 9.99], [2.68, 3.11, 9.99], [1.34, 0.78, 10.03], [0.01, 3.11, 9.99], [4.03, 0.78, 11.64], [2.69, 3.1, 11.64], [1.34, 0.78, 11.64], [-0.0, 3.1, 11.64], [1.34, 3.88, 12.18], [2.69, 1.55, 12.18], [4.03, 3.88, 12.18], [-0.0, 1.55, 12.18], [1.34, 3.88, 13.83], [2.69, 1.55, 13.83], [4.03, 3.88, 13.83], [-0.0, 1.55, 13.83], [4.03, 0.78, 14.36], [2.69, 3.1, 14.36], [1.34, 0.78, 14.36], [-0.0, 3.1, 14.36], [4.03, 0.78, 16.01], [2.69, 3.1, 16.01], [1.34, 0.78, 16.01], [-0.0, 3.1, 16.01], [1.34, 3.88, 16.54], [2.69, 1.55, 16.54], [4.03, 3.88, 16.54], [-0.0, 1.55, 16.54], [1.34, 3.88, 18.19], [2.69, 1.55, 18.19], [4.03, 3.88, 18.19], [-0.0, 1.55, 18.19], [4.03, 0.78, 18.73], [2.69, 3.1, 18.73], [1.34, 0.78, 18.73], [-0.0, 3.1, 18.73], [4.03, 0.78, 20.38], [2.69, 3.1, 20.38], [1.34, 0.78, 20.38], [-0.0, 3.1, 20.38], [1.34, 3.88, 20.91], [2.69, 1.55, 20.91], [4.03, 3.88, 20.91], [-0.0, 1.55, 20.91], [1.34, 3.88, 22.56], [2.67, 1.56, 22.57], [4.03, 3.88, 22.57], [5.36, 1.55, 22.52], [4.04, 0.75, 23.06], [2.65, 3.14, 23.1], [1.3, 0.76, 23.02], [0.04, 3.08, 23.14], [3.98, 0.8, 24.66], [2.74, 3.09, 24.76], [1.3, 0.79, 24.65], [5.32, 3.05, 24.73], [2.65, 1.59, 24.73], [4.05, 3.86, 24.78], [5.33, 1.57, 25.21], [1.35, 6.99, 6.67], [1.34, 5.53, 7.23], [0.08, 7.72, 7.23], [4.03, 5.44, 7.39], [2.61, 7.72, 7.23], [4.03, 8.54, 7.62], [5.28, 6.16, 7.88], [1.34, 8.65, 7.88], [2.78, 6.16, 7.88], [4.03, 8.54, 9.37], [5.38, 6.21, 9.5], [1.34, 8.54, 9.49], [2.69, 6.21, 9.5], [1.34, 5.43, 9.99], [5.37, 7.77, 9.99], [4.03, 5.43, 10.03], [2.7, 7.77, 9.99], [1.34, 5.43, 11.64], [5.38, 7.76, 11.64], [4.03, 5.43, 11.64], [2.69, 7.76, 11.64], [4.03, 8.54, 12.18], [-0.0, 6.21, 12.18], [1.34, 8.54, 12.18], [2.69, 6.21, 12.18], [4.03, 8.54, 13.83], [-0.0, 6.21, 13.83], [1.34, 8.54, 13.83], [2.69, 6.21, 13.83], [1.34, 5.43, 14.36], [5.38, 7.76, 14.36], [4.03, 5.43, 14.36], [2.69, 7.76, 14.36], [1.34, 5.43, 16.01], [5.38, 7.76, 16.01], [4.03, 5.43, 16.01], [2.69, 7.76, 16.01], [4.03, 8.54, 16.54], [-0.0, 6.21, 16.54], [1.34, 8.54, 16.54], [2.69, 6.21, 16.54], [4.03, 8.54, 18.19], [-0.0, 6.21, 18.19], [1.34, 8.54, 18.19], [2.69, 6.21, 18.19], [1.34, 5.43, 18.73], [5.38, 7.76, 18.73], [4.03, 5.43, 18.73], [2.69, 7.76, 18.73], [1.34, 5.43, 20.38], [5.38, 7.76, 20.38], [4.03, 5.43, 20.38], [2.69, 7.76, 20.38], [4.03, 8.54, 20.91], [-0.0, 6.21, 20.91], [1.34, 8.54, 20.91], [2.69, 6.21, 20.91], [4.05, 8.52, 22.55], [0.02, 6.22, 22.6], [1.34, 8.53, 22.55], [2.7, 6.2, 22.53], [1.4, 5.4, 23.16], [5.38, 7.79, 23.12], [4.02, 5.45, 23.02], [2.71, 7.75, 23.11], [1.41, 5.5, 24.77], [0.07, 7.72, 24.87], [4.07, 5.42, 24.7], [2.68, 7.71, 24.69], [0.07, 6.15, 24.83], [1.43, 8.57, 25.2], [2.73, 6.17, 25.3], [1.15, 7.79, 45.17], [2.09, 5.84, 45.08], [4.43, 7.59, 45.03], [0.5, 0.59, 44.68], [4.07, 0.05, 44.03], [1.33, 4.45, 43.95], [2.27, 8.22, 43.39], [3.7, 6.4, 43.26], [3.2, 1.66, 43.24], [0.35, 3.15, 42.76], [2.85, 4.42, 42.75], [0.47, 5.89, 42.78], [1.22, 1.15, 42.61], [4.89, 8.6, 42.35], [1.18, 7.55, 41.67], [3.93, 2.91, 41.81], [2.87, 6.58, 41.12], [1.29, 4.59, 40.85], [1.88, 9.25, 40.8], [4.9, 1.51, 40.57], [2.27, 2.66, 40.51], [4.58, 4.25, 40.29], [3.96, 8.88, 40.25], [0.18, 6.97, 39.99], [3.87, 5.94, 39.39], [1.19, 1.28, 39.39], [2.18, 4.92, 38.79], [3.78, 3.03, 38.51], [3.18, 7.66, 38.49], [0.16, 9.2, 38.24], [2.85, 1.07, 38.18], [0.49, 2.62, 37.95], [1.1, 7.25, 37.92], [4.87, 5.36, 37.64], [1.19, 4.34, 37.04], [3.87, 8.99, 37.04], [2.88, 3.32, 36.43], [1.28, 1.43, 36.15], [1.88, 6.05, 36.13], [4.9, 7.6, 35.89], [2.21, 8.78, 35.83], [4.57, 1.02, 35.59], [3.97, 5.64, 35.56], [0.19, 3.75, 35.28], [3.87, 2.73, 34.68], [1.19, 7.39, 34.68], [2.18, 1.71, 34.08], [3.78, 9.14, 33.8], [3.18, 4.45, 33.77], [0.16, 6.0, 33.53], [2.85, 7.18, 33.47], [0.49, 8.73, 33.24], [1.1, 4.04, 33.21], [4.87, 2.15, 32.93], [1.19, 1.13, 32.33], [3.87, 5.79, 32.33], [2.87, 0.1, 31.71], [1.26, 7.52, 31.47], [1.89, 2.82, 31.43], [4.96, 4.4, 31.24], [2.2, 5.57, 31.15], [4.56, 7.12, 30.9], [3.97, 2.47, 30.87], [0.2, 0.44, 30.62], [3.88, 8.82, 30.0], [1.23, 4.17, 29.93], [2.19, 7.76, 29.37], [3.86, 5.94, 29.07], [3.2, 1.21, 28.92], [0.14, 2.66, 29.07], [3.03, 3.92, 28.98], [0.45, 5.38, 28.47], [1.06, 0.68, 28.52], [4.93, 8.11, 28.31], [1.3, 7.02, 27.73], [4.08, 2.68, 27.78], [3.04, 6.35, 26.95], [1.76, 8.79, 26.78], [5.09, 1.29, 26.8], [3.95, 8.59, 26.31]], "relaxed_positions_A": [[4.03, 2.33, 6.67], [4.03, 0.87, 7.23], [2.77, 3.06, 7.23], [1.34, 0.78, 7.39], [5.3, 3.06, 7.23], [1.34, 3.88, 7.62], [2.6, 1.5, 7.88], [4.03, 3.99, 7.88], [0.09, 1.5, 7.88], [1.34, 3.88, 9.37], [2.69, 1.55, 9.5], [4.03, 3.88, 9.49], [5.38, 1.55, 9.5], [4.03, 0.77, 9.99], [2.68, 3.11, 9.99], [1.34, 0.78, 10.03], [0.01, 3.11, 9.99], [4.03, 0.78, 11.64], [2.69, 3.1, 11.64], [1.34, 0.78, 11.64], [0.0, 3.1, 11.64], [1.34, 3.88, 12.18], [2.69, 1.55, 12.18], [4.03, 3.88, 12.18], [0.0, 1.55, 12.18], [1.34, 3.88, 13.83], [2.69, 1.55, 13.83], [4.03, 3.88, 13.83], [0.0, 1.55, 13.83], [4.03, 0.78, 14.36], [2.69, 3.1, 14.36], [1.34, 0.78, 14.36], [0.0, 3.1, 14.36], [4.03, 0.78, 16.01], [2.69, 3.1, 16.01], [1.34, 0.78, 16.01], [0.0, 3.1, 16.01], [1.34, 3.88, 16.54], [2.69, 1.55, 16.54], [4.03, 3.88, 16.54], [0.0, 1.55, 16.54], [1.34, 3.88, 18.19], [2.69, 1.55, 18.19], [4.03, 3.88, 18.19], [0.0, 1.55, 18.19], [4.03, 0.78, 18.73], [2.69, 3.1, 18.73], [1.34, 0.78, 18.73], [0.0, 3.1, 18.73], [4.03, 0.78, 20.38], [2.69, 3.1, 20.38], [1.34, 0.78, 20.38], [0.0, 3.1, 20.38], [1.34, 3.88, 20.91], [2.69, 1.55, 20.91], [4.03, 3.88, 20.91], [0.0, 1.55, 20.91], [1.34, 3.89, 22.55], [2.67, 1.56, 22.55], [4.03, 3.89, 22.56], [5.36, 1.55, 22.52], [4.04, 0.75, 23.08], [2.65, 3.14, 23.1], [1.3, 0.76, 23.03], [0.04, 3.09, 23.14], [3.97, 0.81, 24.67], [2.74, 3.09, 24.75], [1.3, 0.79, 24.65], [5.31, 3.06, 24.73], [2.65, 1.59, 24.76], [4.05, 3.85, 24.81], [5.32, 1.58, 25.24], [1.35, 6.99, 6.67], [1.34, 5.53, 7.23], [0.08, 7.72, 7.23], [4.03, 5.44, 7.39], [2.61, 7.72, 7.23], [4.03, 8.54, 7.62], [5.28, 6.16, 7.88], [1.34, 8.65, 7.88], [2.78, 6.16, 7.88], [4.03, 8.54, 9.37], [5.38, 6.21, 9.5], [1.34, 8.54, 9.49], [2.69, 6.21, 9.5], [1.34, 5.43, 9.99], [5.37, 7.77, 9.99], [4.03, 5.43, 10.03], [2.7, 7.77, 9.99], [1.34, 5.43, 11.64], [5.38, 7.76, 11.64], [4.03, 5.43, 11.64], [2.69, 7.76, 11.64], [4.03, 8.54, 12.18], [0.0, 6.21, 12.18], [1.34, 8.54, 12.18], [2.69, 6.21, 12.18], [4.03, 8.54, 13.83], [0.0, 6.21, 13.83], [1.34, 8.54, 13.83], [2.69, 6.21, 13.83], [1.34, 5.43, 14.36], [5.38, 7.76, 14.36], [4.03, 5.43, 14.36], [2.69, 7.76, 14.36], [1.34, 5.43, 16.01], [5.38, 7.76, 16.01], [4.03, 5.43, 16.01], [2.69, 7.76, 16.01], [4.03, 8.54, 16.54], [0.0, 6.21, 16.54], [1.34, 8.54, 16.54], [2.69, 6.21, 16.54], [4.03, 8.54, 18.19], [0.0, 6.21, 18.19], [1.34, 8.54, 18.19], [2.69, 6.21, 18.19], [1.34, 5.43, 18.73], [5.38, 7.76, 18.73], [4.03, 5.43, 18.73], [2.69, 7.76, 18.73], [1.34, 5.43, 20.38], [5.38, 7.76, 20.38], [4.03, 5.43, 20.38], [2.69, 7.76, 20.38], [4.03, 8.54, 20.91], [0.0, 6.21, 20.91], [1.34, 8.54, 20.91], [2.69, 6.21, 20.91], [4.05, 8.53, 22.55], [0.01, 6.22, 22.59], [1.34, 8.53, 22.55], [2.7, 6.2, 22.53], [1.4, 5.41, 23.17], [5.38, 7.79, 23.13], [4.03, 5.45, 23.03], [2.71, 7.75, 23.13], [1.4, 5.5, 24.77], [0.07, 7.72, 24.88], [4.07, 5.42, 24.7], [2.68, 7.71, 24.7], [0.07, 6.16, 24.87], [1.43, 8.57, 25.23], [2.73, 6.17, 25.32], [1.16, 7.79, 45.22], [2.1, 5.84, 45.13], [4.44, 7.59, 45.08], [0.51, 0.6, 44.72], [4.08, 0.06, 44.08], [1.34, 4.45, 44.0], [2.28, 8.22, 43.43], [3.71, 6.4, 43.31], [3.21, 1.66, 43.29], [0.36, 3.15, 42.8], [2.86, 4.42, 42.8], [0.48, 5.89, 42.83], [1.23, 1.15, 42.66], [4.9, 8.6, 42.4], [1.19, 7.55, 41.72], [3.95, 2.92, 41.86], [2.88, 6.58, 41.16], [1.3, 4.59, 40.9], [1.89, 9.25, 40.85], [4.91, 1.51, 40.62], [2.28, 2.66, 40.56], [4.59, 4.25, 40.34], [3.97, 8.88, 40.3], [0.19, 6.97, 40.04], [3.88, 5.94, 39.44], [1.2, 1.28, 39.44], [2.19, 4.92, 38.84], [3.79, 3.03, 38.56], [3.19, 7.66, 38.53], [0.17, 9.2, 38.29], [2.86, 1.07, 38.23], [0.5, 2.62, 38.0], [1.11, 7.25, 37.97], [4.88, 5.36, 37.69], [1.2, 4.34, 37.08], [3.88, 8.99, 37.08], [2.89, 3.32, 36.48], [1.29, 1.43, 36.2], [1.89, 6.05, 36.18], [4.91, 7.6, 35.94], [2.22, 8.78, 35.88], [4.58, 1.02, 35.64], [3.98, 5.65, 35.61], [0.2, 3.76, 35.33], [3.88, 2.74, 34.73], [1.2, 7.39, 34.73], [2.19, 1.71, 34.13], [3.79, 9.14, 33.85], [3.19, 4.45, 33.82], [0.17, 6.0, 33.58], [2.86, 7.18, 33.52], [0.5, 8.73, 33.29], [1.11, 4.04, 33.26], [4.88, 2.15, 32.98], [1.2, 1.13, 32.37], [3.88, 5.79, 32.37], [2.88, 0.11, 31.75], [1.28, 7.52, 31.52], [1.9, 2.82, 31.47], [4.97, 4.4, 31.27], [2.22, 5.57, 31.18], [4.57, 7.12, 30.94], [3.98, 2.47, 30.93], [0.2, 0.44, 30.66], [3.89, 8.82, 30.05], [1.24, 4.16, 29.97], [2.2, 7.76, 29.41], [3.87, 5.94, 29.13], [3.21, 1.2, 28.94], [0.16, 2.64, 29.12], [3.04, 3.92, 29.01], [0.46, 5.38, 28.51], [1.07, 0.67, 28.57], [4.95, 8.1, 28.34], [1.3, 7.01, 27.77], [4.09, 2.68, 27.85], [3.05, 6.37, 26.96], [1.76, 8.8, 26.8], [5.1, 1.3, 26.82], [3.94, 8.59, 26.36]], "largest_force_eV_per_A": 0.029}, "notes_on_the_results": {"warnings": ["The slab of BeO carries a field, by which its levels are put 1.46 eV higher at the interface than in its middle. The values are less sure for that.", "Alone, the slab of BeO has states deep in its gap, as a face that isn't fully reconstructed does. Its bare levels, the dipole and the work may therefore be far from a real surface's, and so may the line-up where the crystals hardly bond.", "In the slab of YScO₃, the elements' potentials have shifted from the bulk's by amounts that differ by 0.33 eV, and their mean places its edges.", "YScO₃'s bare levels, and so the dipole, are those of its partly filled plane, and may be far from a real surface's. So may the line-up, where the crystals hardly bond."]}, "run_times": ["structure search with the learned potential PET-MAD and D3 (224 atoms): 795 s on 16 vCPUs (AMD EPYC).", "r²SCAN+rVV10 potentials and edges of a bulk crystal in our DFT code, 2 runs (4 to 20 atoms): 3 to 13 s each on 16 vCPUs (AMD EPYC).", "HSE06 band edges of a bulk crystal in our DFT code (4 atoms): 4 s on 16 vCPUs (AMD EPYC).", "HSE06 band edges of a bulk crystal in our DFT code (20 atoms): 14 s on 60 vCPUs (AMD EPYC).", "r²SCAN+rVV10 relaxation of a slab in our DFT code, 8 runs (80 to 224 atoms): 55 to 1,986 s each on 16 vCPUs (AMD EPYC, Intel Xeon).", "r²SCAN+rVV10 single point of a slab in our DFT code, 7 runs (80 to 224 atoms): 26 to 159 s each on 16 vCPUs (AMD EPYC, Intel Xeon)."]}